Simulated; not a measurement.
{"formula": "K3Ru2Br9", "space_group": "P6_3/m", "property": "Bader charges", "method": {"name": "r²SCAN+rVV10, with Bader's analysis of the density", "program": "our DFT code", "known_error": "In our tests on over 100 crystals, our DFT code's and VASP's mean charges of an element differed by 0.01 e in the median, and by about 0.3 e at most, in perchlorates, where our DFT code's match a calculation with all the electrons."}, "notes": ["Sites are numbered by element in the order of the structure's list, and are given only where an element's atoms differ by 0.05 e or more.", "A Bader charge is not an oxidation state: in a salt it's usually smaller, and in an alloy it also counts how the atoms share the space.", "Our own script averages the atoms' charges, and gives any maximum of the density on a bond between two like atoms of a non-metal or metalloid to those atoms."], "caution": "The crystal's structure or ground state is in some doubt; see the notes after the results.", "structure": {"cell": {"a": 7.269, "c": 17.561}, "sites": [["K", "2a", 0, 0, 0.25], ["K", "4f", "1/3", "2/3", 0.0621], ["Ru", "4f", "1/3", "2/3", 0.6737], ["Br", "6h", 0.4559, -0.0017, 0.25], ["Br", "12i", 0.1309, 0.3461, 0.5914]], "relaxed_in": "r²SCAN+rVV10", "starting_structure": "a guess, made by putting other elements into another crystal's structure, and relaxing or resizing it with learned potentials"}, "values": {"mean_charges_e": {"K": 0.86, "Ru": 0.86, "Br": -0.48}, "charges_of_unlike_sites_e": {"Br1": -0.4, "Br2": -0.52}, "mean_basin_volumes_Å3": {"K": 22.1, "Ru": 14.1, "Br": 34.1}}, "ground_state": {"method": "r²SCAN+rVV10", "program": "our DFT code", "energy_above_hull_meV_per_atom": 0, "magnetic_order": "none"}, "notes_on_the_results": {"notes": ["The remaining notes are on the crystal's structure and ground state.", "In r²SCAN+rVV10, a gap as narrow as this crystal's is often half the real one, or less."]}, "run_times": {"this_property": ["Our DFT code, r²SCAN+rVV10 single point with Bader charges (28 atoms, 75 k-points): 18 s on 16 vCPUs (Intel Xeon)."]}}